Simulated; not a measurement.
{"formula": "Cs6ZnS4", "space_group": "P6_3mc", "property": "Bader charges", "method": {"name": "r²SCAN+rVV10, with Bader's analysis of the density", "program": "our DFT code", "known_error": "In our tests on over 100 crystals, our DFT code's and VASP's mean charges of an element differed by 0.01 e in the median, and by about 0.3 e at most, in perchlorates, where our DFT code's match a calculation with all the electrons."}, "notes": ["A Bader charge is not an oxidation state: in a salt it's usually smaller, and in an alloy it also counts how the atoms share the space.", "Our own script averages the atoms' charges, and gives any maximum of the density on a bond between two like atoms of a non-metal or metalloid to those atoms.", "The remaining notes are on the crystal's structure and ground state.", "The gap in r²SCAN+rVV10 is typically 20 to 30% too narrow, by our tests."], "structure": {"cell": {"a": 10.455, "c": 8.342}, "sites": [["Cs", "6c", 0.1446, 0.8554, 0], ["Cs", "6c", 0.4682, 0.5318, 0.3158], ["Zn", "2b", "1/3", "2/3", 0.708], ["S", "2b", "1/3", "2/3", -0.0015], ["S", "6c", 0.2055, 0.7945, 0.6184]], "relaxed_in": "r²SCAN+rVV10", "starting_structure": "a guess, made by putting other elements into another crystal's structure, and relaxing or resizing it with learned potentials"}, "values": {"mean_charges_e": {"Cs": 0.75, "Zn": 0.88, "S": -1.35}, "mean_basin_volumes_Å3": {"Cs": 37.7, "Zn": 13.8, "S": 36.0}}, "ground_state": {"method": "r²SCAN+rVV10", "program": "our DFT code", "energy_above_hull_meV_per_atom": 3, "magnetic_order": "none"}, "notes_on_the_results": {"notes": ["The basins leave out 3% of the cell, where the density is under 0.001 electrons per bohr³."]}, "run_times": {"this_property": ["Our DFT code, r²SCAN+rVV10 single point with Bader charges (22 atoms, 80 k-points): 31 s on 16 vCPUs (Intel Xeon)."]}}